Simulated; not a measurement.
{"series": "Adsorption of trimethylsilyl compounds, Me3SiX, on hydroxylated monoclinic HfO₂(-111), with 2.3 terminal OH and 2.3 bridging OH per nm²", "what_changes": "the group X", "about": "These values are gathered from the members' own records, and the series may have further members that aren't given here. A pair of members is compared in the methods that have both. The methods disagree on it if two put it in opposite orders, each by more than any stated margin, and it's otherwise too close to tell if one is within that margin. Signs are counted likewise. A percentage is null where the mean size is within the margin. Agreement between methods doesn't show that they're right.", "quantities": [{"quantity": "adsorption energy, in eV", "methods_and_checks": ["Plane-wave PAW DFT, with one adsorbate in a periodic slab's cell. A learned potential proposed the poses, r²SCAN+rVV10 relaxed the best, and the other functionals took its lowest structure, which they relaxed again on metals and left as it was elsewhere, so another form may be lower in them. Each value is for the lowest structure found in which the adsorbate stays whole, counted from the clean slab and the free adsorbate, and is negative for binding. A member that reacted in every start, or in effect in its lowest structure, is missing. Reactions weren't searched for and no barrier was calculated, so a member with no remark on a lower product may be only metastable too. Members can also differ in their cell, as each one's coverage shows, and unlike surfaces in their slab's thickness and in how fully they're ended."], "members": [{"member": "SiHMe3", "note": "0.8 per nm²; H bonded to the surface's Hf at 2.17 Å; its class is unchecked against measurements", "r²SCAN+rVV10": -0.8, "rev-vdW-DF2": -0.66, "RPBE-D3": -0.72, "HSE06-D3": -0.93, "ωB97M-V": -0.83}, {"member": "SiMe4", "note": "0.8 per nm²; C partly bonded to the surface's Hf at 3.02 Å; its class is unchecked against measurements", "r²SCAN+rVV10": -0.67, "rev-vdW-DF2": -0.5, "RPBE-D3": -0.57, "HSE06-D3": -0.77, "ωB97M-V": -0.71}, {"member": "SiMe3F", "note": "0.8 per nm²; F bonded to the surface's Hf at 2.27 Å; the search also met a lower product of a reaction, at -1.51 eV in r²SCAN+rVV10; its class is unchecked against measurements", "r²SCAN+rVV10": -1.05, "rev-vdW-DF2": -0.84, "RPBE-D3": -0.81, "HSE06-D3": -1.1, "ωB97M-V": -1.09}, {"member": "SiMe3Cl", "note": "0.8 per nm²; Cl bonded to the surface's Hf at 2.85 Å; the search also met a lower product of a reaction, at -1.88 eV in r²SCAN+rVV10; its class is unchecked against measurements", "r²SCAN+rVV10": -0.85, "rev-vdW-DF2": -0.68, "RPBE-D3": -0.7, "HSE06-D3": -0.95, "ωB97M-V": -0.9}, {"member": "SiMe3(OH)", "note": "0.8 per nm²; O bonded to the surface's Hf at 2.26 Å, hydrogen-bonded; its class is unchecked against measurements", "r²SCAN+rVV10": -1.58, "rev-vdW-DF2": -1.37, "RPBE-D3": -1.32, "HSE06-D3": -1.66, "ωB97M-V": -1.61}, {"member": "SiMe3(OMe)", "note": "0.8 per nm²; O bonded to the surface's Hf at 2.32 Å; the search also met a lower product of a reaction, at -1.47 eV in r²SCAN+rVV10; its class is unchecked against measurements", "r²SCAN+rVV10": -1.37, "rev-vdW-DF2": -1.1, "RPBE-D3": -1.07, "HSE06-D3": -1.41, "ωB97M-V": -1.46}, {"member": "SiMe3(OEt)", "note": "0.8 per nm²; O bonded to the surface's Hf at 2.40 Å; its class is unchecked against measurements", "r²SCAN+rVV10": -1.29, "rev-vdW-DF2": -1.02, "RPBE-D3": -1.08, "HSE06-D3": -1.33, "ωB97M-V": -1.38}, {"member": "SiMe3(NMe2)", "note": "0.8 per nm²; N bonded to the surface's Hf at 2.52 Å; its class is unchecked against measurements", "r²SCAN+rVV10": -1.25, "rev-vdW-DF2": -0.98, "RPBE-D3": -1.08, "HSE06-D3": -1.32, "ωB97M-V": -1.33}, {"member": "SiMe3(NEt2)", "note": "0.8 per nm²; H partly bonded to the surface's Hf at 2.56 Å, hydrogen-bonded; its class is unchecked against measurements", "r²SCAN+rVV10": -1.07, "rev-vdW-DF2": -0.85, "RPBE-D3": -0.94, "HSE06-D3": -1.2, "ωB97M-V": -1.1}, {"member": "SiMe3(NC4H8)", "note": "0.8 per nm²; N bonded to the surface's Hf at 2.50 Å; its class is unchecked against measurements", "r²SCAN+rVV10": -1.37, "rev-vdW-DF2": -1.07, "RPBE-D3": -1.22, "HSE06-D3": -1.45, "ωB97M-V": -1.49}, {"member": "SiMe3(NHSiMe3)", "note": "0.8 per nm²; N bonded to the surface's Hf at 2.46 Å, hydrogen-bonded; its class is unchecked against measurements", "r²SCAN+rVV10": -1.34, "rev-vdW-DF2": -1.0, "RPBE-D3": -1.08, "HSE06-D3": -1.49, "ωB97M-V": -1.47}], "agreement": {"margin": 0.05, "all methods": {"on_each_member's_sign": {"agree": 11, "disagree": 0}, "on_each_pair's_order": {"agree": 44, "disagree": 1, "too_close_to_tell": 10}}, "rev-vdW-DF2 against r²SCAN+rVV10": {"on_each_member's_sign": {"agree": 11, "disagree": 0}, "on_each_pair's_order": {"agree": 46, "disagree": 0, "too_close_to_tell": 9}, "mean_difference": 0.234, "mean_absolute_difference_as_percent_of_the_mean_size": 20.3, "mean_absolute_difference_in_changes_between_members_as_percent_of_their_mean_size": 21.8}, "RPBE-D3 against r²SCAN+rVV10": {"on_each_member's_sign": {"agree": 11, "disagree": 0}, "on_each_pair's_order": {"agree": 45, "disagree": 0, "too_close_to_tell": 10}, "mean_difference": 0.186, "mean_absolute_difference_as_percent_of_the_mean_size": 16.2, "mean_absolute_difference_in_changes_between_members_as_percent_of_their_mean_size": 25.8}, "HSE06-D3 against r²SCAN+rVV10": {"on_each_member's_sign": {"agree": 11, "disagree": 0}, "on_each_pair's_order": {"agree": 48, "disagree": 0, "too_close_to_tell": 7}, "mean_difference": -0.0882, "mean_absolute_difference_as_percent_of_the_mean_size": 7.7, "mean_absolute_difference_in_changes_between_members_as_percent_of_their_mean_size": 13.4}, "ωB97M-V against r²SCAN+rVV10": {"on_each_member's_sign": {"agree": 11, "disagree": 0}, "on_each_pair's_order": {"agree": 48, "disagree": 0, "too_close_to_tell": 7}, "mean_difference": -0.0664, "mean_absolute_difference_as_percent_of_the_mean_size": 5.8, "mean_absolute_difference_in_changes_between_members_as_percent_of_their_mean_size": 12.8}}}]}